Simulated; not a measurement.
{"series": "The 180° wall on (21-30), an IDB* with a kink every 2½ cells, whose step moves those kinks, in AlN alloyed with Sc, in arrangement 3", "what_changes": "the share of its Al that is replaced", "about": "These values are gathered from the members' own records, and the series may have further members that aren't given here. A pair of members is compared in the methods that have both. The methods disagree on it if two put it in opposite orders, each by more than any stated margin, and it's otherwise too close to tell if one is within that margin. Signs are counted likewise. A percentage is null where the mean size is within the margin. Agreement between methods doesn't show that they're right.", "quantities": [{"quantity": "the wall's energy, in mJ/m²", "methods_and_checks": ["Plane-wave PAW DFT at 0 K in the DFT code. The structures are r²SCAN+rVV10's, and the other methods are single points on those, scaled to their own lattices. No directly measured wall energy was found to check these against."], "members": [{"member": "4.6%", "r²SCAN+rVV10": 261.0, "r²SCAN": 248.0, "PBEsol": 256.0, "LDA": 269.0, "HSE06": 251.0}, {"member": "8.3%", "r²SCAN+rVV10": 242.0, "r²SCAN": 231.0, "PBEsol": 236.0, "LDA": 248.0, "HSE06": 232.0}, {"member": "13.0%", "r²SCAN+rVV10": 243.0, "r²SCAN": 232.0, "PBEsol": 235.0, "LDA": 247.0, "HSE06": 232.0}, {"member": "16.7%", "r²SCAN+rVV10": 234.0, "r²SCAN": 224.0, "PBEsol": 223.0, "LDA": 234.0, "HSE06": 222.0}, {"member": "20.4%", "r²SCAN+rVV10": 219.0, "r²SCAN": 210.0, "PBEsol": 209.0, "LDA": 220.0, "HSE06": 208.0}, {"member": "25.0%", "r²SCAN+rVV10": 207.0, "r²SCAN": 197.0, "PBEsol": 198.0, "LDA": 208.0, "HSE06": 196.0}, {"member": "29.6%", "r²SCAN+rVV10": 177.0, "r²SCAN": 168.0, "PBEsol": 169.0, "LDA": 178.0, "HSE06": 166.0}, {"member": "33.3%", "r²SCAN+rVV10": 165.0, "r²SCAN": 158.0, "PBEsol": 157.0, "LDA": 165.0, "HSE06": 155.0}, {"member": "37.0%", "r²SCAN+rVV10": 170.0, "r²SCAN": 163.0, "PBEsol": 162.0, "LDA": 169.0, "HSE06": 160.0}, {"member": "41.7%", "r²SCAN+rVV10": 168.0, "r²SCAN": 163.0, "PBEsol": 159.0, "LDA": 167.0, "HSE06": 159.0}, {"member": "45.4%", "r²SCAN+rVV10": 156.0, "r²SCAN": 152.0, "PBEsol": 151.0, "LDA": 158.0, "HSE06": 148.0}, {"member": "50.0%", "r²SCAN+rVV10": 120.0, "r²SCAN": 117.0, "PBEsol": 119.0, "LDA": 124.0, "HSE06": 114.0}], "agreement": {"margin": 10.0, "all methods": {"on_each_member's_sign": {"agree": 12, "disagree": 0}, "on_each_pair's_order": {"agree": 55, "disagree": 0, "too_close_to_tell": 11}}, "r²SCAN against r²SCAN+rVV10": {"on_each_member's_sign": {"agree": 12, "disagree": 0}, "on_each_pair's_order": {"agree": 56, "disagree": 0, "too_close_to_tell": 10}, "mean_difference": -8.25, "mean_absolute_difference_as_percent_of_the_mean_size": 4.2, "mean_absolute_difference_in_changes_between_members_as_percent_of_their_mean_size": 7.1}, "PBEsol against r²SCAN+rVV10": {"on_each_member's_sign": {"agree": 12, "disagree": 0}, "on_each_pair's_order": {"agree": 56, "disagree": 0, "too_close_to_tell": 10}, "mean_difference": -7.33, "mean_absolute_difference_as_percent_of_the_mean_size": 3.7, "mean_absolute_difference_in_changes_between_members_as_percent_of_their_mean_size": 5.9}, "LDA against r²SCAN+rVV10": {"on_each_member's_sign": {"agree": 12, "disagree": 0}, "on_each_pair's_order": {"agree": 56, "disagree": 0, "too_close_to_tell": 10}, "mean_difference": 2.08, "mean_absolute_difference_as_percent_of_the_mean_size": 1.2, "mean_absolute_difference_in_changes_between_members_as_percent_of_their_mean_size": 6.3}, "HSE06 against r²SCAN+rVV10": {"on_each_member's_sign": {"agree": 12, "disagree": 0}, "on_each_pair's_order": {"agree": 57, "disagree": 0, "too_close_to_tell": 9}, "mean_difference": -9.92, "mean_absolute_difference_as_percent_of_the_mean_size": 5.0, "mean_absolute_difference_in_changes_between_members_as_percent_of_their_mean_size": 3.4}}}]}